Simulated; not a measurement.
{"material": "Cmcm Pd₃S(001) on R-3m CuRhO₂(10-14)", "family": "metals on semiconductors and insulators", "design": {"substrate": "CuRhO2", "film": "Pd3S", "fit": 1}, "method": "One abrupt interface between two stoichiometric slabs in vacuum, at 0 K, with the film strained to the substrate. Indices are on the axes of each space group's standard setting. Each crystal was relaxed beforehand in r²SCAN+rVV10 in VASP. The learned potential PET-MAD ranked its faces and endings, and with D3 chose the arrangement, and but for magnetic metals and some other magnets set the film's thinning and inner displacements and each slab's far face, which DFT holds as they are. r²SCAN+rVV10 in our DFT code (PAW, 480 eV, dipole correction) relaxed up to 6 Å on each side of the interface, and the same atoms of each slab alone, for up to three pairs of endings. The values are those of the pair with the highest work of separation less the cost of its two cuts, which is the potential's less what the bare slabs gain in DFT. That pair's bare substrate is then looked up in a table, made once beforehand, of the slabs that this library's calculations relaxed for the same cut of that face. The lowest in the same cell and on the same k-mesh is taken, unless one on another mesh, or in a smaller cell that tiles this one, is clearly lower. Any with more paired anions is passed over. The table's slab is run as it stands, in this cell and on this k-mesh, and here it's 0.37 J/m² lower than the search's own. So the work of separation, the substrate's bare levels and the dipole are that slab's. The bare film is the search's own, and may not be its lowest. The field that carries the joined cell's band edges to the interface is still fitted with the search's own slab. Band edges are those of the unstrained bulk crystals in HSE06, plus any spin–orbit shift, lined up by the atoms' potentials in each slab's middle, and followed to the interface along any field there. The spin–orbit shifts of CuRhO₂ are from r²SCAN in VASP.", "check_against_measurements": {"summary": "The barriers were compared with published measurements on 249 pairs, whatever face was measured and with a pair's two barriers related by its measured gap, and were 0.45 eV off for electrons and 0.53 for holes (root mean square), with the largest misses on wide gaps. Their differences between two substrates under one metal beat predicting none, though for electrons only narrowly without the gaps of over 5 eV, but those between two metals on one substrate didn't: they were 0.44 eV off against 0.38, though 70% of those measured at 0.2 eV or more had the right sign. The works were compared with those of 62 pairs, mostly from liquid drops on ceramics or glass and then raised by 28% (the median by which the solid metals' calculated surface energies exceed their liquids' measured surface tensions), and were 0.76 J/m² too high on average, most of all on nitrides, SiC and diamond, and their differences were worse than predicting none (1.04 against 0.54 J/m²). The dipole is unchecked. Where two metals' barriers were calculated to differ by 0.65 eV or more, the measured difference was typically a third of that, so a ranking of metals is the calculation's, and may not hold in real contacts. The 25 electron barriers that were calculated at 0.6 eV or less, with 1.5 eV or more for holes, were 0.5 eV too low on average. About a fifth of the library was added after this comparison: most of its magnets, ordered alloys and semimetals, every crystal of over 24 atoms, and those with Pr, Nd or a noble gas. Eleven electron barriers with those metals, seven of them Cr's, were then 0.77 eV off, or 0.43 without Cr on BN, which was 2.2 eV too low. Three more were stopped unfinished.", "properties": {"electron barrier": {"bar": "missed, with an error in a change of substrate of 0.63 eV, against a bar of 0.40 and 1.31 for predicting no change", "least_change_taken_as_resolved": "0.65 eV"}, "hole barrier": {"bar": "missed, with an error in a change of substrate of 0.80 eV, against a bar of 0.40 and 1.71 for predicting no change", "least_change_taken_as_resolved": "0.8 eV"}}, "failed": {"a barrier's change between two metals on one substrate": "an error of 0.44 eV, against a bar of 0.40 and 0.38 for predicting no change", "work of separation": "an error in a change of 1.04 J/m², against a bar of 0.45 and 0.54 for predicting no change"}}, "known_limit": "Against measurements of liquid metals on crystals with a gap, this method's works of separation did worse than predicting no change. They are those of ideal, clean faces, and can be many times the measured ones, above all on diamond, SiC and nitrides. Our DFT code often warns that a k-mesh, which is shifted off Γ, lacks the crystal's symmetry. For 107 bulk crystals with that warning, the HSE06 gaps were within 0.1 eV of VASP's. Its effect on the slabs is untested.", "warnings": ["Nothing tests how far the two crystals would react in time, or whether this interface could be grown. Other faces, endings or oxygen contents can give very different values."], "caution": "Some of these results are doubtful; see the notes after them.", "substrate": {"formula": "CuRhO2", "space_group": "R-3m", "lattice_lengths_A": [3.072, 3.072, 17.074], "face": "(10-14)", "cells_in_the_ending": 1, "outer_planes_before_relaxing": "O, CuRh at 1.3 Å, O at 2.3 Å, O at 2.6 Å", "on_the_relaxed_bare_face": "each element's outermost atom lies at a depth of 0.0 Å for O, 0.8 Å for Cu and 1.0 Å for Rh", "hse06_gap_eV": 2.27, "r2scan_rvv10_gap_without_spin_orbit_coupling_eV": 1.0, "spin_orbit_coupling_included": true, "bare_ionisation_energy_eV": 6.86, "bare_electron_affinity_eV": 4.59}, "film": {"formula": "Pd3S", "space_group": "Cmcm", "lattice_lengths_A": [7.367, 5.358, 6.299], "face": "(001)", "cells_in_the_ending": 1, "outer_planes_before_relaxing": "Pd₂S, Pd at 1.6 Å", "on_the_relaxed_bare_face": "each element's outermost atom lies at a depth of 0.0 Å for S and 0.4 Å for Pd", "note": "The lattice lengths are the unstrained crystal's, and the bare levels the strained film's.", "bare_work_function_eV": 5.47}, "fit": "3 cells of Pd₃S(001) on 3 of CuRhO₂(10-14), with [100] along [3-2-1-1], in 61.8 Å² and 168 atoms; the film is strained by +4.5% and −0.1% in the plane and −4.9% along its normal", "values": {"electron_barrier_eV": null, "hole_barrier_eV": null, "work_of_separation_J_per_m2": null, "shortest_distance_across_A": null, "interface_dipole_eV": null}, "standard_errors": {}, "definitions": {"electron_barrier_eV": "The substrate's conduction edge less the Fermi level.", "hole_barrier_eV": "The Fermi level less the substrate's valence edge.", "work_of_separation_J_per_m2": "The energy to part the interface into two relaxed slabs, with the film still strained.", "shortest_distance_across_A": "The shortest distance between an atom of the substrate and one of the film.", "interface_dipole_eV": "How far joining raises the film's levels against the substrate's, from where a common vacuum level puts them."}, "search": ["CuRhO₂ ends, before relaxing and in one cell of its face, in O, CuRh at 1.3 Å, O at 2.3 Å, O at 2.6 Å", "Pd₃S ends, before relaxing and in one cell of its face, in Pd₂S, Pd at 1.6 Å"], "other_endings": null, "bonding": null, "structure": {"cell_A": [[3.072, 6.706, 0.0], [-6.144, 6.706, 0.0], [0.0, 0.0, 48.0]], "symbols": "O Cu Rh O O Cu Rh O O Cu Rh O O Cu Rh O O Cu Rh O O Cu Rh O O Cu Rh O O Cu Rh O O Cu Rh O O Cu Rh O O Cu Rh O O Cu Rh O O Cu Rh O O Cu Rh O O Cu Rh O O Cu Rh O O Cu Rh O O Cu Rh O O Cu Rh O O Cu Rh O O Cu Rh O O Cu Rh O O Cu Rh O O Cu Rh O O Cu Rh O O Cu Rh O O Cu Rh O O Cu Rh O O Cu Rh O O Cu Rh O Pd Pd Pd S Pd Pd Pd S Pd Pd Pd S Pd Pd Pd S Pd Pd Pd S Pd Pd Pd S Pd Pd Pd S Pd Pd Pd S Pd Pd Pd S Pd Pd Pd S Pd Pd Pd S Pd Pd Pd S", "substrate_atoms": 120, "positions_from_the_learned_potential_A": [[-3.08, 10.02, 7.02], [-1.54, 7.81, 8.71], [-1.54, 10.12, 8.11], [-4.61, 6.05, 9.14], [-3.08, 3.78, 9.45], [-3.08, 8.95, 10.45], [-3.07, 12.26, 10.32], [-3.07, 7.33, 11.35], [-4.61, 5.11, 11.64], [-1.54, 10.27, 12.61], [-1.54, 6.92, 12.61], [-1.54, 8.72, 13.57], [-3.07, 6.52, 13.9], [-3.07, 11.68, 14.86], [-3.07, 8.32, 14.86], [-3.07, 10.12, 15.83], [-1.54, 7.93, 16.15], [-4.61, 6.38, 17.12], [-1.54, 9.73, 17.12], [-1.54, 11.53, 18.09], [-0.0, 9.34, 18.41], [-3.07, 7.78, 19.38], [-3.07, 11.14, 19.38], [-3.07, 12.94, 20.35], [-1.54, 10.74, 20.67], [-1.54, 9.19, 21.64], [-4.61, 5.84, 21.64], [-1.54, 7.64, 22.6], [-3.07, 5.44, 22.93], [-3.07, 10.58, 23.83], [-3.07, 7.25, 23.9], [-3.06, 9.06, 24.82], [-1.53, 6.86, 25.19], [-4.59, 5.36, 26.28], [-1.53, 8.69, 26.12], [-1.54, 10.47, 27.18], [-0.0, 8.22, 27.36], [-2.89, 6.54, 28.15], [-3.05, 9.93, 28.5], [-1.51, 9.27, 29.58], [-0.0, 3.31, 7.02], [-4.61, 7.81, 8.71], [1.53, 3.41, 8.11], [1.54, 6.05, 9.14], [-3.08, 10.48, 9.45], [-0.0, 2.24, 10.45], [-0.0, 5.55, 10.32], [-0.0, 0.63, 11.35], [1.54, 5.11, 11.64], [1.54, 3.56, 12.61], [-4.61, 6.92, 12.61], [-4.61, 8.72, 13.57], [-3.07, 13.23, 13.9], [0.0, 4.97, 14.86], [0.0, 1.62, 14.86], [0.0, 3.42, 15.83], [-4.61, 7.93, 16.15], [1.54, 6.38, 17.12], [-4.61, 9.73, 17.12], [1.54, 4.83, 18.09], [-3.07, 9.34, 18.41], [0.0, 1.08, 19.38], [-0.0, 4.43, 19.38], [0.0, 6.23, 20.35], [1.54, 4.04, 20.67], [-4.61, 9.19, 21.64], [1.54, 5.84, 21.64], [-4.61, 7.64, 22.6], [-3.07, 12.15, 22.93], [-0.01, 3.87, 23.84], [-0.0, 0.53, 23.9], [-0.01, 2.35, 24.82], [-4.6, 6.86, 25.2], [1.52, 5.36, 26.28], [-4.6, 8.68, 26.11], [1.56, 3.76, 27.17], [-3.07, 8.22, 27.33], [-3.06, 13.31, 28.26], [0.03, 3.28, 28.4], [-4.61, 9.31, 29.54], [-0.0, 10.02, 7.02], [1.53, 7.81, 8.71], [-1.54, 3.41, 8.11], [-1.54, 6.05, 9.14], [-0.0, 3.78, 9.45], [-0.0, 8.95, 10.45], [-3.07, 5.55, 10.32], [-0.0, 7.33, 11.35], [-1.54, 5.11, 11.64], [-1.54, 3.56, 12.61], [1.54, 6.92, 12.61], [-1.54, 2.01, 13.57], [-0.0, 6.52, 13.9], [-3.07, 4.97, 14.86], [-0.0, 8.32, 14.86], [-3.07, 3.42, 15.83], [1.54, 7.93, 16.15], [-1.54, 6.38, 17.12], [-1.54, 3.02, 17.12], [-1.54, 4.83, 18.09], [-0.0, 2.63, 18.41], [-0.0, 7.78, 19.38], [-3.07, 4.43, 19.38], [-3.07, 6.23, 20.35], [-1.54, 4.04, 20.67], [-1.54, 2.48, 21.64], [-1.54, 5.84, 21.64], [1.54, 7.64, 22.6], [-0.0, 5.44, 22.93], [-3.06, 3.88, 23.84], [0.0, 7.25, 23.9], [0.0, 9.06, 24.82], [1.53, 6.85, 25.2], [-1.52, 5.33, 26.21], [-1.54, 1.97, 26.12], [-1.55, 3.76, 27.14], [0.01, 1.49, 27.32], [-0.18, 6.55, 28.24], [-0.06, 10.01, 28.46], [-1.52, 2.51, 29.43], [-1.49, 3.39, 40.98], [-0.19, 8.41, 39.59], [-1.38, 5.8, 39.59], [0.86, 6.37, 39.78], [-1.65, 3.45, 38.15], [0.04, 5.16, 36.64], [1.23, 7.78, 36.64], [-1.06, 7.22, 36.66], [-1.65, 3.45, 35.16], [-0.21, 8.35, 34.0], [-1.48, 5.82, 33.69], [0.83, 6.24, 33.64], [-1.24, 3.61, 32.18], [0.3, 5.0, 30.23], [0.04, 7.31, 31.53], [-1.6, 6.23, 30.03], [-3.53, 12.34, 40.98], [0.83, 3.94, 39.59], [-0.36, 1.33, 39.59], [-4.26, 8.61, 39.78], [2.45, 5.69, 38.15], [-5.08, 7.4, 36.64], [-3.89, 10.01, 36.64], [-0.04, 2.75, 36.66], [2.45, 5.69, 35.16], [0.82, 3.84, 34.03], [-0.38, 1.29, 33.64], [-4.17, 8.46, 33.49], [2.33, 5.51, 32.04], [-5.46, 7.4, 30.68], [-4.57, 9.65, 31.58], [-1.28, 1.83, 30.85], [-2.51, 7.86, 40.98], [-4.29, 6.18, 39.59], [-2.41, 10.28, 39.59], [-3.23, 4.14, 39.78], [-2.67, 7.92, 38.15], [-0.98, 9.63, 36.64], [-2.86, 5.54, 36.64], [-2.08, 11.69, 36.66], [-2.67, 7.92, 35.16], [-4.38, 6.08, 33.55], [-2.51, 10.26, 33.76], [-3.28, 4.02, 33.48], [-2.72, 7.54, 31.86], [-1.0, 9.84, 31.51], [-3.7, 5.35, 30.17], [-2.95, 11.83, 29.81]], "relaxed_positions_A": [[-3.08, 10.02, 7.02], [-1.54, 7.81, 8.71], [-1.54, 10.12, 8.11], [-4.61, 6.05, 9.14], [-3.08, 3.78, 9.45], [-3.08, 8.95, 10.45], [-3.07, 12.26, 10.32], [-3.07, 7.33, 11.35], [-4.61, 5.11, 11.64], [-1.54, 10.27, 12.61], [-1.54, 6.92, 12.61], [-1.54, 8.72, 13.57], [-3.07, 6.52, 13.9], [-3.07, 11.68, 14.86], [-3.07, 8.32, 14.86], [-3.07, 10.12, 15.83], [-1.54, 7.93, 16.15], [-4.61, 6.38, 17.12], [-1.54, 9.73, 17.12], [-1.54, 11.53, 18.09], [0.0, 9.34, 18.41], [-3.07, 7.78, 19.38], [-3.07, 11.14, 19.38], [-3.07, 12.94, 20.35], [-1.54, 10.74, 20.67], [-1.54, 9.19, 21.64], [-4.61, 5.84, 21.64], [-1.54, 7.64, 22.6], [-3.07, 5.44, 22.93], [-3.06, 10.59, 23.87], [-3.07, 7.24, 23.89], [-3.05, 9.05, 24.82], [-1.53, 6.85, 25.18], [-4.65, 5.31, 26.22], [-1.53, 8.66, 26.12], [-1.57, 10.44, 27.17], [-0.02, 8.25, 27.41], [-3.11, 6.36, 28.0], [-3.06, 9.85, 28.5], [-1.49, 9.18, 29.54], [-0.0, 3.31, 7.02], [-4.61, 7.81, 8.71], [1.53, 3.41, 8.11], [1.54, 6.05, 9.14], [-3.08, 10.48, 9.45], [-0.0, 2.24, 10.45], [-0.0, 5.55, 10.32], [-0.0, 0.63, 11.35], [1.54, 5.11, 11.64], [1.54, 3.56, 12.61], [-4.61, 6.92, 12.61], [-4.61, 8.72, 13.57], [-3.07, 13.23, 13.9], [0.0, 4.97, 14.86], [0.0, 1.62, 14.86], [0.0, 3.42, 15.83], [-4.61, 7.93, 16.15], [1.54, 6.38, 17.12], [-4.61, 9.73, 17.12], [1.54, 4.83, 18.09], [-3.07, 9.34, 18.41], [0.0, 1.08, 19.38], [0.0, 4.43, 19.38], [0.0, 6.23, 20.35], [1.54, 4.04, 20.67], [-4.61, 9.19, 21.64], [1.54, 5.84, 21.64], [-4.61, 7.64, 22.6], [-3.07, 12.15, 22.93], [-0.03, 3.89, 23.87], [-0.01, 0.54, 23.89], [-0.02, 2.35, 24.84], [-4.61, 6.83, 25.17], [1.61, 5.28, 26.18], [-4.59, 8.65, 26.1], [1.6, 3.72, 27.14], [-3.07, 8.13, 27.32], [-2.96, 13.32, 28.27], [0.07, 3.26, 28.4], [-4.62, 9.19, 29.52], [-0.0, 10.02, 7.02], [1.53, 7.81, 8.71], [-1.54, 3.41, 8.11], [-1.54, 6.05, 9.14], [-0.0, 3.78, 9.45], [-0.0, 8.95, 10.45], [-3.07, 5.55, 10.32], [-0.0, 7.33, 11.35], [-1.54, 5.11, 11.64], [-1.54, 3.56, 12.61], [1.54, 6.92, 12.61], [-1.54, 2.01, 13.57], [0.0, 6.52, 13.9], [-3.07, 4.97, 14.86], [0.0, 8.32, 14.86], [-3.07, 3.42, 15.83], [1.54, 7.93, 16.15], [-1.54, 6.38, 17.12], [-1.54, 3.02, 17.12], [-1.54, 4.83, 18.09], [0.0, 2.63, 18.41], [0.0, 7.78, 19.38], [-3.07, 4.43, 19.38], [-3.07, 6.23, 20.35], [-1.54, 4.04, 20.67], [-1.54, 2.48, 21.64], [-1.54, 5.84, 21.64], [1.54, 7.64, 22.6], [0.0, 5.44, 22.93], [-3.05, 3.89, 23.87], [0.0, 7.24, 23.89], [0.01, 9.06, 24.85], [1.54, 6.83, 25.19], [-1.55, 5.3, 26.16], [-1.54, 1.95, 26.14], [-1.51, 3.76, 27.13], [0.02, 1.48, 27.32], [-0.77, 7.16, 28.78], [-0.04, 10.04, 28.44], [-1.51, 2.53, 29.42], [-1.44, 3.42, 41.01], [-0.15, 8.43, 39.63], [-1.33, 5.83, 39.62], [0.91, 6.39, 39.81], [-1.6, 3.47, 38.19], [0.09, 5.18, 36.67], [1.28, 7.8, 36.68], [-1.01, 7.24, 36.69], [-1.6, 3.47, 35.2], [-0.18, 8.39, 34.02], [-1.41, 5.86, 33.73], [0.92, 6.31, 33.68], [-1.2, 3.73, 32.14], [0.52, 5.23, 29.96], [0.04, 7.3, 31.55], [-1.71, 5.96, 30.31], [-3.49, 12.36, 41.01], [0.88, 3.96, 39.63], [-0.31, 1.35, 39.62], [-4.21, 8.63, 39.81], [2.5, 5.71, 38.19], [-5.03, 7.42, 36.67], [-3.84, 10.04, 36.68], [0.01, 2.77, 36.69], [2.5, 5.71, 35.2], [0.86, 3.88, 33.99], [-0.36, 1.36, 33.66], [-4.15, 8.51, 33.51], [2.41, 5.57, 32.04], [-5.51, 7.51, 30.78], [-4.68, 9.84, 31.52], [-1.35, 1.91, 30.9], [-2.46, 7.89, 41.01], [-4.24, 6.2, 39.63], [-2.36, 10.3, 39.62], [-3.18, 4.16, 39.81], [-2.62, 7.94, 38.19], [-0.93, 9.65, 36.67], [-2.81, 5.56, 36.68], [-2.04, 11.71, 36.69], [-2.62, 7.94, 35.2], [-4.39, 6.11, 33.55], [-2.51, 10.26, 33.69], [-3.25, 4.06, 33.5], [-2.76, 7.59, 31.9], [-0.89, 9.84, 31.47], [-3.91, 5.42, 30.14], [-3.2, 11.78, 29.69]], "largest_force_eV_per_A": 0.036}, "notes_on_the_results": {"warnings": ["Alone, the slab of CuRhO₂ carries a field, by which its bare levels were moved 0.14 eV.", "Alone, the slab of CuRhO₂ has states deep in its gap, as a face that isn't fully reconstructed does. Its bare levels, the dipole and the work may therefore be far from a real surface's, and so may the line-up where the crystals hardly bond.", "The joined cell has rearranged, moving an atom of S in Pd₃S by 1.6 Å, and another search could end elsewhere.", "Alone, the slab of CuRhO₂ has rearranged, moving an atom of O by 2.4 Å. Its bare levels are that slab's, and the work is measured against it.", "The method joins the film to the table's slab again only where under 0.5 J/m² of work is left, so this joined cell is the search's own, and may not be the lowest. A lower one would have a higher work, and could have another line-up and dipole.", "The comparison with measurements had each search's own bare slabs and joined cell, so it doesn't test a work that is found this way."], "why_null": "Values of electron_barrier_eV, hole_barrier_eV, work_of_separation_J_per_m2, shortest_distance_across_A, interface_dipole_eV, other_endings and bonding that aren't known to be sound are left out."}, "run_times": ["structure search with the learned potential PET-MAD and D3 (168 atoms): 468 s on 16 vCPUs (AMD EPYC).", "r²SCAN+rVV10 potentials and edges of a bulk crystal in our DFT code (4 atoms): 7 s on 16 vCPUs (AMD EPYC).", "HSE06 band edges of a bulk crystal in our DFT code (4 atoms): 7 s on 16 vCPUs (AMD EPYC).", "r²SCAN+rVV10 relaxation of a slab in our DFT code, 5 runs (48 to 168 atoms): 66 to 1,360 s each on 16 vCPUs (AMD EPYC).", "r²SCAN+rVV10 single point of a slab in our DFT code, 2 runs (168 atoms): 398 to 473 s each on 60 vCPUs (Intel Xeon).", "r²SCAN+rVV10 single point of a slab in our DFT code, 3 runs (48 to 120 atoms): 30 to 245 s each on 16 vCPUs (AMD EPYC).", "r²SCAN+rVV10 single point of the table's slab in our DFT code (120 atoms): 404 s on 16 vCPUs (Intel Xeon).", "HSE06 band edges of CuRhO₂, at listed points and over the zone, in our DFT code (4 atoms): 11 s on 16 vCPUs (AMD EPYC)."]}